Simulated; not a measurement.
{"material": "Fm-3m Pt(111) on I4/mmm Na₄OI₂(001)", "family": "metals on semiconductors and insulators", "design": {"substrate": "Na4OI2", "film": "Pt", "fit": 1}, "method": "One abrupt interface between two stoichiometric slabs in vacuum, at 0 K, with the film strained to the substrate. Indices are on the axes of each space group's standard setting. Each crystal was relaxed beforehand in r²SCAN+rVV10 in VASP. The learned potential PET-MAD ranked its faces and endings, and with D3 chose the arrangement, and but for magnetic metals and some other magnets set the film's thinning and inner displacements and each slab's far face, which DFT holds as they are. r²SCAN+rVV10 in our DFT code (PAW, 480 eV, dipole correction) relaxed up to 6 Å on each side of the interface, and the same atoms of each slab alone, for up to three pairs of endings. The values are those of the pair with the highest work of separation less the cost of its two cuts, which is the potential's less what the bare slabs gain in DFT. Band edges are those of the unstrained bulk crystals in HSE06, plus any spin–orbit shift from r²SCAN in VASP, lined up by the atoms' potentials in each slab's middle, and followed to the interface along any field there.", "check_against_measurements": {"summary": "The barriers were compared with published measurements on 249 pairs, whatever face was measured and with a pair's two barriers related by its measured gap, and were 0.45 eV off for electrons and 0.53 for holes (root mean square), with the largest misses on wide gaps. Their differences between two substrates under one metal beat predicting none, though for electrons only narrowly without the gaps of over 5 eV, but those between two metals on one substrate didn't: they were 0.44 eV off against 0.38, though 70% of those measured at 0.2 eV or more had the right sign. The works were compared with those of 62 pairs, mostly from liquid drops on ceramics or glass and then raised by 28% (the median by which the solid metals' calculated surface energies exceed their liquids' measured surface tensions), and were 0.76 J/m² too high on average, most of all on nitrides, SiC and diamond, and their differences were worse than predicting none (1.04 against 0.54 J/m²). The dipole is unchecked. Where two metals' barriers were calculated to differ by 0.65 eV or more, the measured difference was typically a third of that, so a ranking of metals is the calculation's, and may not hold in real contacts. The 25 electron barriers that were calculated at 0.6 eV or less, with 1.5 eV or more for holes, were 0.5 eV too low on average. About a fifth of the library was added after this comparison: most of its magnets, ordered alloys and semimetals, every crystal of over 24 atoms, and those with Pr, Nd or a noble gas. Eleven electron barriers with those metals, seven of them Cr's, were then 0.77 eV off, or 0.43 without Cr on BN, which was 2.2 eV too low. Three more were stopped unfinished.", "properties": {"electron barrier": {"bar": "missed, with an error in a change of substrate of 0.63 eV, against a bar of 0.40 and 1.31 for predicting no change", "least_change_taken_as_resolved": "0.65 eV"}, "hole barrier": {"bar": "missed, with an error in a change of substrate of 0.80 eV, against a bar of 0.40 and 1.71 for predicting no change", "least_change_taken_as_resolved": "0.8 eV"}}, "failed": {"a barrier's change between two metals on one substrate": "an error of 0.44 eV, against a bar of 0.40 and 0.38 for predicting no change", "work of separation": "an error in a change of 1.04 J/m², against a bar of 0.45 and 0.54 for predicting no change"}}, "known_limit": "Against measurements of liquid metals on crystals with a gap, this method's works of separation did worse than predicting no change. They are those of ideal, clean faces, and can be many times the measured ones, above all on diamond, SiC and nitrides. Our DFT code often warns that a k-mesh, which is shifted off Γ, lacks the crystal's symmetry. For 107 bulk crystals with that warning, the HSE06 gaps were within 0.1 eV of VASP's. Its effect on the slabs is untested.", "warnings": ["Nothing tests how far the two crystals would react in time, or whether this interface could be grown. Other faces, endings or oxygen contents can give very different values."], "caution": "Some of these results are doubtful; see the notes after them.", "substrate": {"formula": "Na4OI2", "space_group": "I4/mmm", "lattice_lengths_A": [4.601, 4.601, 15.753], "face": "(001)", "cells_in_the_ending": 1, "outer_planes_before_relaxing": "NaI, Na₂O at 2.4 Å", "on_the_relaxed_bare_face": "each element's outermost atom lies at a depth of 0.0 Å for I, 0.2 Å for Na and 2.4 Å for O", "hse06_gap_eV": 3.72, "r2scan_rvv10_gap_without_spin_orbit_coupling_eV": 3.06, "spin_orbit_coupling_included": true, "bare_ionisation_energy_eV": 5.36, "bare_electron_affinity_eV": 1.63}, "film": {"formula": "Pt", "space_group": "Fm-3m", "lattice_lengths_A": [3.935, 3.935, 3.935], "face": "(111)", "cells_in_the_ending": 1, "outer_planes_before_relaxing": "Pt, Pt at 2.3 Å", "note": "The lattice lengths are the unstrained crystal's, and the bare levels the strained film's.", "bare_work_function_eV": 5.72}, "fit": "10 cells of Pt(111) on 3 of Na₄OI₂(001), with [1-21] along [010], in 63.5 Å² and 123 atoms; the film is strained by −0.8% and −4.5% in the plane and +3.6% along its normal", "values": {"electron_barrier_eV": 2.2, "hole_barrier_eV": 1.52, "work_of_separation_J_per_m2": 0.72, "shortest_distance_across_A": 2.77, "interface_dipole_eV": 1.89}, "standard_errors": {}, "definitions": {"electron_barrier_eV": "The substrate's conduction edge less the Fermi level.", "hole_barrier_eV": "The Fermi level less the substrate's valence edge.", "work_of_separation_J_per_m2": "The energy to part the interface into two relaxed slabs, with the film still strained.", "shortest_distance_across_A": "The shortest distance between an atom of the substrate and one of the film.", "interface_dipole_eV": "How far joining raises the film's levels against the substrate's, from where a common vacuum level puts them."}, "search": ["the learned potential PET-MAD, with D3's dispersion, relaxed 32 placings, and has a work of separation of 0.76 J/m² for this one", "Na₄OI₂ ends, before relaxing and in one cell of its face, in NaI, Na₂O at 2.4 Å"], "other_endings": [], "bonding": "shortest distance across 2.77 Å (Pt–I, the film's atom first); contacts within 1.17 times their covalent radii and 0.7 Å of both atoms' shortest: Pt–I 4.7 per nm² at 2.77–2.95 Å, Pt–Na 7.9 per nm² at 2.94–3.42 Å", "structure": {"cell_A": [[4.601, 0.0, 0.0], [0.0, 13.804, 0.0], [0.0, 0.0, 50.4]], "symbols": "I Na Na Na O Na I I Na Na Na O Na I I Na Na Na O Na I I Na Na Na O Na I I Na Na Na O Na I I Na Na Na O Na I I Na Na Na O Na I I Na Na Na O Na I I Na Na Na O Na I Pt Pt Pt Pt Pt Pt Pt Pt Pt Pt Pt Pt Pt Pt Pt Pt Pt Pt Pt Pt Pt Pt Pt Pt Pt Pt Pt Pt Pt Pt Pt Pt Pt Pt Pt Pt Pt Pt Pt Pt Pt Pt Pt Pt Pt Pt Pt Pt Pt Pt Pt Pt Pt Pt Pt Pt Pt Pt Pt Pt", "substrate_atoms": 63, "positions_from_the_learned_potential_A": [[2.3, 2.3, 7.62], [0.0, 13.8, 7.81], [2.31, 0.0, 10.04], [4.6, 2.3, 10.04], [0.0, 0.0, 10.05], [0.0, 0.0, 12.3], [2.3, 2.3, 12.44], [0.0, 0.0, 15.51], [2.3, 2.3, 15.66], [0.0, 2.3, 17.92], [2.3, 0.0, 17.92], [2.3, 2.3, 17.92], [2.3, 2.3, 20.17], [0.0, 0.0, 20.32], [2.3, 2.3, 23.39], [0.0, 0.0, 23.54], [2.3, 13.8, 25.76], [0.0, 2.29, 25.77], [4.6, 13.8, 25.76], [0.0, 4.53, 28.12], [2.31, 2.24, 28.02], [2.3, 6.9, 7.62], [0.0, 4.6, 7.81], [2.31, 4.61, 10.04], [4.6, 6.9, 10.04], [0.0, 4.6, 10.05], [0.0, 4.6, 12.3], [2.3, 6.9, 12.44], [0.0, 4.6, 15.51], [2.3, 6.9, 15.66], [0.0, 6.9, 17.92], [2.3, 4.6, 17.92], [2.3, 6.9, 17.92], [2.3, 6.9, 20.17], [0.0, 4.6, 20.32], [2.3, 6.9, 23.39], [0.0, 4.6, 23.54], [2.31, 4.58, 25.8], [4.6, 6.9, 25.82], [0.01, 4.59, 25.79], [4.6, 9.25, 28.15], [2.31, 6.89, 28.07], [2.3, 11.5, 7.62], [0.0, 9.2, 7.81], [2.31, 9.21, 10.04], [4.6, 11.5, 10.04], [0.0, 9.21, 10.05], [0.0, 9.2, 12.3], [2.3, 11.5, 12.44], [0.0, 9.2, 15.51], [2.3, 11.5, 15.66], [0.0, 11.5, 17.92], [2.3, 9.2, 17.92], [2.3, 11.5, 17.92], [2.3, 11.5, 20.17], [0.0, 9.2, 20.32], [2.3, 11.5, 23.39], [0.0, 9.2, 23.54], [2.3, 9.21, 25.81], [4.59, 11.51, 25.79], [0.0, 9.21, 25.8], [4.59, 0.02, 28.04], [2.28, 11.57, 28.06], [4.44, 0.3, 42.78], [0.61, 12.72, 40.4], [3.69, 1.68, 38.06], [0.14, 13.59, 35.66], [1.25, 11.58, 33.32], [0.06, 10.93, 30.93], [4.44, 3.06, 42.78], [0.61, 1.68, 40.4], [3.69, 4.44, 38.06], [0.13, 2.54, 35.69], [1.27, 0.54, 33.3], [0.07, 13.71, 30.92], [2.14, 1.68, 42.78], [2.91, 0.3, 40.4], [1.39, 3.06, 38.06], [2.44, 1.16, 35.68], [3.53, 12.94, 33.29], [2.38, 12.31, 30.84], [4.44, 5.82, 42.78], [0.61, 4.44, 40.4], [3.69, 7.2, 38.06], [0.14, 5.3, 35.68], [1.24, 3.29, 33.35], [0.07, 2.68, 30.93], [2.14, 4.44, 42.78], [2.91, 3.06, 40.4], [1.39, 5.82, 38.06], [2.44, 3.92, 35.7], [3.55, 1.9, 33.32], [2.35, 1.3, 30.85], [4.44, 8.58, 42.78], [0.61, 7.2, 40.4], [3.69, 9.96, 38.06], [0.13, 8.06, 35.69], [1.26, 6.06, 33.31], [0.05, 5.42, 30.94], [2.14, 7.2, 42.78], [2.91, 5.82, 40.4], [1.39, 8.58, 38.06], [2.44, 6.68, 35.68], [3.55, 4.67, 33.35], [2.37, 4.05, 30.93], [4.44, 11.34, 42.78], [0.61, 9.96, 40.4], [3.69, 12.72, 38.06], [0.14, 10.83, 35.69], [1.25, 8.82, 33.35], [0.07, 8.19, 30.95], [2.14, 9.96, 42.78], [2.91, 8.58, 40.4], [1.39, 11.34, 38.06], [2.44, 9.45, 35.7], [3.54, 7.42, 33.31], [2.36, 6.81, 30.84], [2.14, 12.72, 42.78], [2.91, 11.34, 40.4], [1.39, 0.3, 38.06], [2.44, 12.21, 35.68], [3.56, 10.19, 33.35], [2.36, 9.56, 30.94]], "relaxed_positions_A": [[2.3, 2.3, 7.62], [0.0, 13.8, 7.81], [2.31, 0.0, 10.04], [4.6, 2.3, 10.04], [0.0, 0.0, 10.05], [0.0, 0.0, 12.3], [2.3, 2.3, 12.44], [0.0, 0.0, 15.51], [2.3, 2.3, 15.66], [0.0, 2.3, 17.92], [2.3, 0.0, 17.92], [2.3, 2.3, 17.92], [2.3, 2.3, 20.17], [0.0, 0.0, 20.32], [2.3, 2.3, 23.39], [0.0, 0.0, 23.54], [2.3, 13.8, 25.75], [0.0, 2.29, 25.77], [4.6, 13.8, 25.76], [0.0, 4.53, 28.11], [2.31, 2.23, 28.08], [2.3, 6.9, 7.62], [0.0, 4.6, 7.81], [2.31, 4.61, 10.04], [4.6, 6.9, 10.04], [0.0, 4.6, 10.05], [0.0, 4.6, 12.3], [2.3, 6.9, 12.44], [0.0, 4.6, 15.51], [2.3, 6.9, 15.66], [0.0, 6.9, 17.92], [2.3, 4.6, 17.92], [2.3, 6.9, 17.92], [2.3, 6.9, 20.17], [0.0, 4.6, 20.32], [2.3, 6.9, 23.39], [0.0, 4.6, 23.54], [2.3, 4.59, 25.79], [4.6, 6.9, 25.82], [0.0, 4.59, 25.8], [4.6, 9.25, 28.13], [2.31, 6.89, 28.12], [2.3, 11.5, 7.62], [0.0, 9.2, 7.81], [2.31, 9.21, 10.04], [4.6, 11.5, 10.04], [0.0, 9.21, 10.05], [0.0, 9.2, 12.3], [2.3, 11.5, 12.44], [0.0, 9.2, 15.51], [2.3, 11.5, 15.66], [0.0, 11.5, 17.92], [2.3, 9.2, 17.92], [2.3, 11.5, 17.92], [2.3, 11.5, 20.17], [0.0, 9.2, 20.32], [2.3, 11.5, 23.39], [0.0, 9.2, 23.54], [2.3, 9.21, 25.8], [4.6, 11.51, 25.78], [0.0, 9.21, 25.81], [4.6, 0.01, 28.04], [2.3, 11.58, 28.1], [4.44, 0.28, 42.79], [0.62, 12.71, 40.4], [3.7, 1.67, 38.07], [0.13, 13.6, 35.67], [1.25, 11.59, 33.33], [0.05, 10.93, 30.97], [4.44, 3.04, 42.79], [0.62, 1.66, 40.4], [3.7, 4.43, 38.07], [0.13, 2.55, 35.7], [1.26, 0.55, 33.31], [0.06, 13.7, 30.97], [2.14, 1.66, 42.79], [2.92, 0.28, 40.4], [1.39, 3.05, 38.07], [2.43, 1.18, 35.69], [3.54, 12.94, 33.31], [2.36, 12.3, 30.88], [4.44, 5.81, 42.79], [0.62, 4.42, 40.4], [3.7, 7.19, 38.07], [0.13, 5.32, 35.7], [1.25, 3.3, 33.36], [0.06, 2.67, 30.97], [2.14, 4.42, 42.79], [2.92, 3.04, 40.4], [1.39, 5.81, 38.07], [2.43, 3.94, 35.71], [3.55, 1.9, 33.33], [2.35, 1.3, 30.88], [4.44, 8.57, 42.79], [0.62, 7.18, 40.4], [3.7, 9.95, 38.07], [0.13, 8.08, 35.7], [1.26, 6.07, 33.33], [0.05, 5.42, 30.98], [2.14, 7.19, 42.79], [2.92, 5.8, 40.4], [1.39, 8.57, 38.07], [2.43, 6.7, 35.7], [3.55, 4.66, 33.36], [2.36, 4.05, 30.96], [4.44, 11.33, 42.79], [0.62, 9.94, 40.4], [3.7, 12.71, 38.07], [0.14, 10.85, 35.7], [1.25, 8.82, 33.36], [0.06, 8.18, 30.97], [2.14, 9.95, 42.79], [2.92, 8.56, 40.4], [1.39, 11.33, 38.07], [2.43, 9.46, 35.71], [3.54, 7.42, 33.33], [2.35, 6.8, 30.89], [2.14, 12.71, 42.79], [2.92, 11.32, 40.4], [1.39, 0.28, 38.07], [2.44, 12.23, 35.69], [3.55, 10.18, 33.36], [2.35, 9.55, 30.97]], "largest_force_eV_per_A": 0.013}, "notes_on_the_results": {"warnings": ["The joined cell has rearranged, moving an atom of Pt in Pt by 2.0 Å, and another search could end elsewhere.", "Alone, the slab of Pt has rearranged, moving an atom of Pt by 1.5 Å, much as in the joined cell. Its bare levels are that slab's, and the work is measured against it.", "In the joined cell, through much of the slab of Pt, some distances between neighbours have changed by about 0.5 Å beyond any strain, so it may no longer have the structure that is named."]}, "run_times": ["structure search with the learned potential PET-MAD and D3 (123 atoms): 145 s on 16 vCPUs (AMD EPYC).", "r²SCAN+rVV10 potentials and edges of a bulk crystal in our DFT code (7 atoms): 6 s on 16 vCPUs (Intel Xeon).", "HSE06 band edges of a bulk crystal in our DFT code (7 atoms): 10 s on 16 vCPUs (AMD EPYC).", "r²SCAN+rVV10 relaxation of a slab in our DFT code, 3 runs (60 to 123 atoms): 69 to 741 s each on 16 vCPUs (Intel Xeon).", "r²SCAN+rVV10 single point of a slab in our DFT code, 3 runs (60 to 123 atoms): 79 to 606 s each on 16 vCPUs (Intel Xeon)."]}